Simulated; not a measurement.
{"material": "Fd-3m SrPd₂(100) on Pm-3m SrTiO₃(100)", "family": "metals on semiconductors and insulators", "design": {"substrate": "SrTiO3", "film": "SrPd2", "fit": 1}, "method": "One abrupt interface between two stoichiometric slabs in vacuum, at 0 K, with the film strained to the substrate. Indices are on the axes of each space group's standard setting. Each crystal was relaxed beforehand in r²SCAN+rVV10 in VASP. The learned potential PET-MAD ranked its faces and endings, and with D3 chose the arrangement, and but for magnetic metals and some other magnets set the film's thinning and inner displacements and each slab's far face, which DFT holds as they are. r²SCAN+rVV10 in our DFT code (PAW, 480 eV, dipole correction) relaxed up to 6 Å on each side of the interface, and the same atoms of each slab alone, for up to three pairs of endings. The values are those of the pair with the highest work of separation less the cost of its two cuts, which is the potential's less what the bare slabs gain in DFT. Band edges are those of the unstrained bulk crystals in HSE06, plus any spin–orbit shift from r²SCAN in VASP, lined up by the atoms' potentials in each slab's middle, and followed to the interface along any field there.", "check_against_measurements": {"summary": "The barriers were compared with published measurements on 249 pairs, whatever face was measured and with a pair's two barriers related by its measured gap, and were 0.45 eV off for electrons and 0.53 for holes (root mean square), with the largest misses on wide gaps. Their differences between two substrates under one metal beat predicting none, though for electrons only narrowly without the gaps of over 5 eV, but those between two metals on one substrate didn't: they were 0.44 eV off against 0.38, though 70% of those measured at 0.2 eV or more had the right sign. The works were compared with those of 62 pairs, mostly from liquid drops on ceramics or glass and then raised by 28% (the median by which the solid metals' calculated surface energies exceed their liquids' measured surface tensions), and were 0.76 J/m² too high on average, most of all on nitrides, SiC and diamond, and their differences were worse than predicting none (1.04 against 0.54 J/m²). The dipole is unchecked. Where two metals' barriers were calculated to differ by 0.65 eV or more, the measured difference was typically a third of that, so a ranking of metals is the calculation's, and may not hold in real contacts. The 25 electron barriers that were calculated at 0.6 eV or less, with 1.5 eV or more for holes, were 0.5 eV too low on average. About a fifth of the library was added after this comparison: most of its magnets, ordered alloys and semimetals, every crystal of over 24 atoms, and those with Pr, Nd or a noble gas. Eleven electron barriers with those metals, seven of them Cr's, were then 0.77 eV off, or 0.43 without Cr on BN, which was 2.2 eV too low. Three more were stopped unfinished.", "properties": {"electron barrier": {"bar": "missed, with an error in a change of substrate of 0.63 eV, against a bar of 0.40 and 1.31 for predicting no change", "least_change_taken_as_resolved": "0.65 eV"}, "hole barrier": {"bar": "missed, with an error in a change of substrate of 0.80 eV, against a bar of 0.40 and 1.71 for predicting no change", "least_change_taken_as_resolved": "0.8 eV"}}, "failed": {"a barrier's change between two metals on one substrate": "an error of 0.44 eV, against a bar of 0.40 and 0.38 for predicting no change", "work of separation": "an error in a change of 1.04 J/m², against a bar of 0.45 and 0.54 for predicting no change"}}, "known_limit": "Against measurements of liquid metals on crystals with a gap, this method's works of separation did worse than predicting no change. They are those of ideal, clean faces, and can be many times the measured ones, above all on diamond, SiC and nitrides.", "warnings": ["Nothing tests how far the two crystals would react in time, or whether this interface could be grown. Other faces, endings or oxygen contents can give very different values."], "caution": "Some of these results are doubtful; see the notes after them.", "substrate": {"formula": "SrTiO3", "space_group": "Pm-3m", "lattice_lengths_A": [3.902, 3.902, 3.902], "face": "(100)", "cells_in_the_ending": 1, "outer_planes_before_relaxing": "TiO₂, SrO at 2.0 Å", "on_the_relaxed_bare_face": "each element's outermost atom lies at a depth of 0.0 Å for O, 0.1 Å for Ti and 1.8 Å for Sr", "hse06_gap_eV": 3.34, "r2scan_rvv10_gap_without_spin_orbit_coupling_eV": 2.27, "spin_orbit_coupling_included": true, "bare_ionisation_energy_eV": 7.15, "bare_electron_affinity_eV": 3.82}, "film": {"formula": "SrPd2", "space_group": "Fd-3m", "lattice_lengths_A": [7.834, 7.834, 7.834], "face": "(100)", "cells_in_the_ending": 1, "outer_planes_before_relaxing": "Pd, Sr at 1.0 Å, Pd₂ at 2.0 Å, Sr at 2.9 Å (the cut goes through a plane of Pd₂, and leaves it partly filled, with Pd)", "on_the_relaxed_bare_face": "each element's outermost atom lies at a depth of 0.0 Å for Pd and 0.4 Å for Sr", "note": "The lattice lengths are the unstrained crystal's, and the bare levels the strained film's.", "bare_work_function_eV": 3.12}, "fit": "1 cell of SrPd₂(100) on 2 of SrTiO₃(100), with [01-1] along [011], in 30.5 Å² and 68 atoms; the film is strained by −0.4% and −0.4% in the plane and +0.6% along its normal", "values": {"electron_barrier_eV": 0.11, "hole_barrier_eV": 3.23, "work_of_separation_J_per_m2": 1.67, "shortest_distance_across_A": 2.3, "interface_dipole_eV": -0.81}, "standard_errors": {"work_of_separation_J_per_m2": 0.09, "electron_barrier_eV": 0.2, "hole_barrier_eV": 0.2, "interface_dipole_eV": 0.38, "shortest_distance_across_A": 0.12}, "definitions": {"electron_barrier_eV": "The substrate's conduction edge less the Fermi level.", "hole_barrier_eV": "The Fermi level less the substrate's valence edge.", "work_of_separation_J_per_m2": "The energy to part the interface into two relaxed slabs, with the film still strained.", "shortest_distance_across_A": "The shortest distance between an atom of the substrate and one of the film.", "interface_dipole_eV": "How far joining raises the film's levels against the substrate's, from where a common vacuum level puts them.", "standard_errors": "Rough allowances for tied endings, a field in a slab, charge in r²SCAN's bands or a semimetal's gap on the k-mesh. They aren't statistical, and leave out the method's own error."}, "search": ["the learned potential PET-MAD, with D3's dispersion, relaxed 48 placings of 6 pairs of endings, and has a work of separation of 1.85 J/m² for this one", "SrTiO₃ ends, before relaxing and in one cell of its face, in TiO₂, SrO at 2.0 Å", "SrPd₂ ends, before relaxing and in one cell of its face, in Pd, Sr at 1.0 Å, Pd₂ at 2.0 Å, Sr at 2.9 Å (the cut goes through a plane of Pd₂, and leaves it partly filled, with Pd)"], "other_endings": ["in the same DFT with SrPd₂ ending in Sr, Pd₂ at 1.0 Å, Sr at 2.0 Å, Pd₂ at 2.9 Å, which ranks 0.06 J/m² behind: electron barrier 0.11 eV, hole barrier 3.22 eV, dipole −1.45 eV and work of separation 1.50 J/m², with a bare work function of 2.48 eV for SrPd₂ and Sr–O nearest across (its joined cell's furthest atom, of Sr, moved 0.15 Å; less sure, for charge in r²SCAN's own bands)", "in the same DFT with SrPd₂ ending in Pd₂, Sr at 1.0 Å, Pd₂ at 2.0 Å, Sr at 2.9 Å, which ranks 0.09 J/m² behind: electron barrier 0.16 eV, hole barrier 3.17 eV, dipole −0.14 eV and work of separation 1.47 J/m², with a bare work function of 3.84 eV for SrPd₂ and Pd–O nearest across (its joined cell's furthest atom, of Sr, moved 0.94 Å; less sure, for charge in r²SCAN's own bands)", "another pair of endings ties with the first, in this ranking or in the potential's alone, so its values could have come first"], "bonding": "shortest distance across 2.30 Å (Pd–O, the film's atom first); contacts within 1.17 times their covalent radii and 0.7 Å of both atoms' shortest: Pd–O 6.6 per nm² at 2.30–2.31 Å, Sr–O 13.1 per nm² at 2.59–2.76 Å, Pd–Ti 3.3 per nm² at 2.63 Å", "structure": {"cell_A": [[3.902, 3.902, 0.0], [-3.902, 3.902, 0.0], [0.0, 0.0, 44.8]], "symbols": "Sr O Ti O O Sr O Ti O O Sr O Ti O O Sr O Ti O O Sr O Ti O O Sr O Ti O O Sr O Ti O O Sr O Ti O O Sr O Ti O O Sr O Ti O O Pd Sr Pd Pd Sr Pd Pd Sr Pd Pd Sr Pd Pd Sr Pd Pd Sr Pd", "substrate_atoms": 50, "positions_from_the_learned_potential_A": [[-3.9, 3.9, 7.35], [-1.95, 5.85, 7.14], [1.95, 1.95, 9.04], [-0.0, 1.95, 9.08], [-1.95, 3.9, 9.08], [-3.9, 3.9, 11.09], [-1.95, 5.85, 11.05], [1.95, 1.95, 12.98], [-0.0, 1.95, 12.98], [-1.95, 3.9, 12.98], [0.0, 0.0, 14.94], [1.95, 1.95, 14.94], [1.95, 1.95, 16.89], [-0.0, 1.95, 16.89], [-1.95, 3.9, 16.89], [0.0, 0.0, 18.84], [1.95, 1.95, 18.84], [-1.95, 5.84, 20.73], [-0.0, 1.96, 20.84], [-1.95, 3.9, 20.8], [0.01, 7.8, 22.69], [-1.92, 5.83, 22.77], [-1.87, 5.77, 24.62], [-0.04, 1.94, 24.68], [-2.02, 3.93, 24.81], [0.0, 3.9, 7.35], [1.95, 5.85, 7.14], [-1.95, 1.95, 9.04], [-0.0, 5.85, 9.08], [1.95, 3.9, 9.08], [0.0, 3.9, 11.09], [1.95, 5.85, 11.05], [1.95, 5.85, 12.98], [-0.0, 5.85, 12.98], [1.95, 3.9, 12.98], [-0.0, 3.9, 14.94], [1.95, 5.85, 14.94], [1.95, 5.85, 16.89], [-0.0, 5.85, 16.89], [1.95, 3.9, 16.89], [-0.0, 3.9, 18.84], [1.95, 5.85, 18.84], [1.94, 5.85, 20.72], [0.0, 5.85, 20.79], [1.96, 3.91, 20.83], [0.04, 3.86, 22.73], [1.89, 5.91, 22.77], [1.96, 5.84, 24.59], [-0.02, 5.93, 24.81], [1.96, 3.95, 24.69], [2.86, 4.91, 37.66], [1.85, 2.01, 37.28], [-1.09, 3.01, 35.92], [0.86, 4.96, 35.92], [3.83, 3.94, 35.03], [-1.09, 4.96, 34.05], [0.88, 2.99, 34.03], [1.86, 5.91, 33.06], [2.83, 2.99, 32.08], [0.88, 1.04, 32.08], [-0.09, 3.96, 31.09], [2.85, 4.94, 30.15], [0.87, 6.91, 30.13], [1.88, 2.0, 29.04], [-1.09, 2.96, 28.26], [0.9, 4.96, 28.28], [-0.0, 7.8, 26.58], [0.67, 3.22, 26.42]], "relaxed_positions_A": [[-3.9, 3.9, 7.35], [-1.95, 5.85, 7.14], [1.95, 1.95, 9.04], [-0.0, 1.95, 9.08], [-1.95, 3.9, 9.08], [-3.9, 3.9, 11.09], [-1.95, 5.85, 11.05], [1.95, 1.95, 12.98], [0.0, 1.95, 12.98], [-1.95, 3.9, 12.98], [0.0, 0.0, 14.94], [1.95, 1.95, 14.94], [1.95, 1.95, 16.89], [0.0, 1.95, 16.89], [-1.95, 3.9, 16.89], [0.0, 0.0, 18.84], [1.95, 1.95, 18.84], [-1.94, 5.84, 20.75], [-0.0, 1.96, 20.84], [-1.96, 3.9, 20.79], [-0.0, 7.8, 22.7], [-1.91, 5.81, 22.78], [-1.88, 5.78, 24.63], [-0.04, 1.94, 24.65], [-2.03, 3.92, 24.83], [0.0, 3.9, 7.35], [1.95, 5.85, 7.14], [-1.95, 1.95, 9.04], [-0.0, 5.85, 9.08], [1.95, 3.9, 9.08], [0.0, 3.9, 11.09], [1.95, 5.85, 11.05], [1.95, 5.85, 12.98], [0.0, 5.85, 12.98], [1.95, 3.9, 12.98], [0.0, 3.9, 14.94], [1.95, 5.85, 14.94], [1.95, 5.85, 16.89], [0.0, 5.85, 16.89], [1.95, 3.9, 16.89], [0.0, 3.9, 18.84], [1.95, 5.85, 18.84], [1.95, 5.86, 20.73], [-0.0, 5.85, 20.78], [1.95, 3.91, 20.84], [0.03, 3.87, 22.72], [1.87, 5.92, 22.77], [1.96, 5.85, 24.59], [-0.02, 5.93, 24.84], [1.97, 3.95, 24.66], [2.88, 4.9, 37.74], [1.88, 2.0, 37.36], [-1.07, 2.99, 36.0], [0.88, 4.95, 36.0], [3.85, 3.93, 35.1], [-1.07, 4.95, 34.13], [0.9, 2.98, 34.11], [1.89, 5.9, 33.14], [2.85, 2.98, 32.16], [0.9, 1.03, 32.16], [-0.07, 3.96, 31.17], [2.86, 4.93, 30.22], [0.88, 6.91, 30.2], [1.89, 1.99, 29.11], [-1.08, 2.96, 28.33], [0.92, 4.95, 28.33], [-0.01, 7.81, 26.61], [0.66, 3.23, 26.43]], "largest_force_eV_per_A": 0.016}, "notes_on_the_results": {"warnings": ["The Fermi level has reached r²SCAN's own conduction band, whose carriers hold it back, so the barriers are less sure. The edges are read just behind the relaxed atoms."]}, "run_times": ["structure search with the learned potential PET-MAD and D3 (68 atoms): 214 s on 16 vCPUs (AMD EPYC).", "r²SCAN+rVV10 potentials and edges of a bulk crystal in our DFT code (5 atoms): 4 s on 16 vCPUs (AMD EPYC).", "HSE06 band edges of a bulk crystal in our DFT code (5 atoms): 5 s on 16 vCPUs (Intel Xeon).", "r²SCAN+rVV10 relaxation of a slab in our DFT code, 7 runs (18 to 68 atoms): 41 to 1,352 s each on 16 vCPUs (Intel Xeon).", "r²SCAN+rVV10 single point of a slab in our DFT code, 7 runs (18 to 68 atoms): 24 to 188 s each on 16 vCPUs (Intel Xeon)."]}